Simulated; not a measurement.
{"formula": "Nb15Ru", "space_group": "Pm-3m", "property": "orbital make-up of the electronic states", "method": {"name": "r²SCAN, with Löwdin's projections of the states", "program": "our DFT code", "known_error": "In our tests on 61 crystals, our DFT code and VASP agreed within 0.05 eV on a centre and 1 point on a share nine times in ten, but another choice of orbitals often changes a share by 10 to 60% of itself, and typically moves a centre by 0.1 eV, or by 0.3 for an early metal's d and 0.7 for a metal's p."}, "notes": ["Our DFT code projects the states on free atoms' orbitals, made orthogonal by Löwdin's method, and our own script averages over energy, so counts and shares are approximate.", "A shell's centre is the mean energy of the middle 80% of its filled states, over all its element's atoms, and its marks are the means around their 10% and 90% points. Its count includes its share of the bonds, so a formally empty shell has one too.", "Energies are from the Fermi level, and states are counted down to −12 eV, or −17 for Nb 4d. A shell may have gaps between its marks, so its centre is a mean and needn't be a level. Weight in a distant band can pull a mark far out, and the centre too.", "Densities of states are of both spins, and are converged to about 5%, except beside narrow peaks and in dips. Those at the Fermi level are averaged over about 0.1 eV, so beside a steep edge they take in its tail.", "The rest of the states lies in shells that aren't named, such as most elements' outer s, or in no orbital, as between the atoms. Most metals' empty p shells aren't projected on, so their neighbours' counts and shares take in part of that weight."], "structure": {"cell": {"a": 6.563}, "sites": [["Nb", "1a", 0, 0, 0], ["Nb", "3c", 0, 0.5, 0.5], ["Nb", "3d", 0.5, 0, 0], ["Nb", "8g", 0.2534, 0.2534, 0.2534], ["Ru", "1b", 0.5, 0.5, 0.5]], "relaxed_in": "r²SCAN", "starting_structure": "a guess, made by putting other elements into another crystal's structure, and relaxing or resizing it with learned potentials"}, "values": {"filled_shells": {"Nb 4d": {"electrons_per_atom": 4.2, "centre_eV": -1.71, "lower_mark_eV": -3.4, "upper_mark_eV": -0.3}, "Ru 4d": {"electrons_per_atom": 7.2, "centre_eV": -2.59, "lower_mark_eV": -3.7, "upper_mark_eV": -0.9}}, "states_at_the_fermi_level_per_eV_per_atom": 1.18, "mean_states_per_eV_per_atom_in_ranges_from_the_fermi_level": {"−1.5 to 0 eV": 1.42, "−0.3 to 0 eV": 1.56, "0 to 0.3 eV": 0.9, "0 to 1.5 eV": 0.63}, "shares_at_the_fermi_level_percent": {"Nb 4d": 83, "Ru 4d": 3, "the rest": 14}, "states_at_the_fermi_level_per_eV_per_atom_of_its_element": {"Nb 4d": 1.05, "Ru 4d": 0.54}}, "ground_state": {"method": "r²SCAN", "program": "our DFT code", "energy_above_hull_meV_per_atom": 3, "magnetic_order": "none"}, "notes_on_the_results": {"notes": ["Within 1.5 eV of the Fermi level the density of states, per eV and atom and averaged over about 0.1 eV, is highest (1.69) at −0.30 eV. It stays above half of that from −2.08 to +0.18 eV, which reaches beyond those 1.5 eV. Within 1.5 eV of the Fermi level it is lowest (0.41) at +0.80 eV."]}, "run_times": {"this_property": ["Our DFT code, r²SCAN single point with density of states (16 atoms, 6×6×6 k-mesh, 10×10×10 k-mesh for the density of states): 16 s on 16 vCPUs (AMD EPYC)."]}}